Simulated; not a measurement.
{"series": "The 180° wall on (110), with the tetragonal pattern reversed and the polar layers in register, moving so that the threefold oxygens pass through the cations' plane, into the next tetrahedron along c, in HfO₂, on its own relaxed lattice, with a defect at (0, 0, 0) and (0.25, −0.25, 0.25) of the non-polar parent's cell, in a supercell of 216 sites", "what_changes": "the defect", "about": "These values are gathered from the members' own records, and the series may have further members that aren't given here. A pair of members is compared in the methods that have both. The methods disagree on it if two put it in opposite orders, each by more than any stated margin, and it's otherwise too close to tell if one is within that margin. Signs are counted likewise. A percentage is null where the mean size is within the margin. Agreement between methods doesn't show that they're right.", "quantities": [{"quantity": "the defect's binding energy to the wall, in eV", "methods_and_checks": ["Plane-wave PAW DFT at 0 K in the DFT code. The structures are r²SCAN+rVV10's, and the other methods are single points on those, scaled to their own lattices. No measured binding energy was found. In cells of 1.5 to 2.25 times the area, those of 54 cases in wurtzites changed on average by 7% of their mean size (one more took another form), three in PbTiO₃ by 27% and nine in HfO₂ by 23%."], "members": [{"member": "Al in place of Hf paired with a vacancy of O, with a charge of +1", "note": "The clean barrier in this cell is 20% above that of the same wall in its narrowest cell, for equal areas.", "r²SCAN+rVV10": 0.782, "r²SCAN": 0.817, "PBEsol": 0.736, "LDA": 0.711, "HSE06": 0.848}, {"member": "La in place of Hf paired with a vacancy of O, with a charge of +1", "note": "At 1 of its places the flat wall was no minimum, and all or part of it moved with no barrier. The clean barrier in this cell is 20% above that of the same wall in its narrowest cell, for equal areas.", "r²SCAN+rVV10": 1.121, "r²SCAN": 1.153, "PBEsol": 1.043, "LDA": 1.048, "HSE06": 1.21}, {"member": "Y in place of Hf paired with a vacancy of O, with a charge of +1", "note": "The clean barrier in this cell is 20% above that of the same wall in its narrowest cell, for equal areas.", "r²SCAN+rVV10": 1.075, "r²SCAN": 1.11, "PBEsol": 1.001, "LDA": 1.0, "HSE06": 1.17}], "agreement": {"margin": 0.02, "all methods": {"on_each_member's_sign": {"agree": 3, "disagree": 0}, "on_each_pair's_order": {"agree": 3, "disagree": 0}}, "r²SCAN against r²SCAN+rVV10": {"on_each_member's_sign": {"agree": 3, "disagree": 0}, "on_each_pair's_order": {"agree": 3, "disagree": 0}, "mean_difference": 0.034, "mean_absolute_difference_as_percent_of_the_mean_size": 3.4, "mean_absolute_difference_in_changes_between_members_as_percent_of_their_mean_size": 0.9}, "PBEsol against r²SCAN+rVV10": {"on_each_member's_sign": {"agree": 3, "disagree": 0}, "on_each_pair's_order": {"agree": 3, "disagree": 0}, "mean_difference": -0.066, "mean_absolute_difference_as_percent_of_the_mean_size": 6.6, "mean_absolute_difference_in_changes_between_members_as_percent_of_their_mean_size": 9.4}, "LDA against r²SCAN+rVV10": {"on_each_member's_sign": {"agree": 3, "disagree": 0}, "on_each_pair's_order": {"agree": 3, "disagree": 0}, "mean_difference": -0.073, "mean_absolute_difference_as_percent_of_the_mean_size": 7.4, "mean_absolute_difference_in_changes_between_members_as_percent_of_their_mean_size": 1.2}, "HSE06 against r²SCAN+rVV10": {"on_each_member's_sign": {"agree": 3, "disagree": 0}, "on_each_pair's_order": {"agree": 3, "disagree": 0}, "mean_difference": 0.0833, "mean_absolute_difference_as_percent_of_the_mean_size": 8.4, "mean_absolute_difference_in_changes_between_members_as_percent_of_their_mean_size": 8.6}}}, {"quantity": "the barrier of the step through the defect, as the mean of its two directions, less the clean wall's, in eV", "methods_and_checks": ["Plane-wave PAW DFT at 0 K in the DFT code. The structures are r²SCAN+rVV10's, and the other methods are single points on those, scaled to their own lattices. These barriers are for a periodic cell, and none has been checked against a measurement. In AlN eight defects' effects on one changed by 100% of their mean size, on average, in a cell of twice the area."], "members": [{"member": "Al in place of Hf paired with a vacancy of O, with a charge of +1", "note": "The clean barrier in this cell is 20% above that of the same wall in its narrowest cell, for equal areas. Switching carries one part of the defect along, and a wall that leaves it behind wasn't calculated.", "r²SCAN": 0.264, "PBEsol": 0.259, "LDA": 0.301, "HSE06": 0.25}, {"member": "Y in place of Hf paired with a vacancy of O, with a charge of +1", "note": "The clean barrier in this cell is 20% above that of the same wall in its narrowest cell, for equal areas. Switching carries one part of the defect along, and a wall that leaves it behind wasn't calculated.", "r²SCAN": 0.4, "PBEsol": 0.373, "LDA": 0.403, "HSE06": 0.447}]}, {"quantity": "the highest climb to pass the defect, in the harder direction, less the clean wall's barrier, in eV", "methods_and_checks": ["Plane-wave PAW DFT at 0 K in the DFT code. The structures are r²SCAN+rVV10's, and the other methods are single points on those, scaled to their own lattices. These barriers are for a periodic cell, and none has been checked against a measurement. In AlN eight defects' effects on one changed by 100% of their mean size, on average, in a cell of twice the area."], "members": [{"member": "Al in place of Hf paired with a vacancy of O, with a charge of +1", "note": "The clean barrier in this cell is 20% above that of the same wall in its narrowest cell, for equal areas. Switching carries one part of the defect along, and a wall that leaves it behind wasn't calculated.", "r²SCAN+rVV10": 0.783, "r²SCAN": 0.819, "PBEsol": 0.736, "LDA": 0.712, "HSE06": 0.85}, {"member": "La in place of Hf paired with a vacancy of O, with a charge of +1", "note": "At 1 of its places the flat wall was no minimum, and all or part of it moved with no barrier. The clean barrier in this cell is 20% above that of the same wall in its narrowest cell, for equal areas. Switching carries one part of the defect along, and a wall that leaves it behind wasn't calculated.", "r²SCAN+rVV10": 1.122, "r²SCAN": 1.154, "PBEsol": 1.044, "LDA": 1.048, "HSE06": 1.211}, {"member": "Y in place of Hf paired with a vacancy of O, with a charge of +1", "note": "The clean barrier in this cell is 20% above that of the same wall in its narrowest cell, for equal areas. Switching carries one part of the defect along, and a wall that leaves it behind wasn't calculated.", "r²SCAN+rVV10": 1.076, "r²SCAN": 1.112, "PBEsol": 1.002, "LDA": 1.0, "HSE06": 1.171}], "agreement": {"margin": 0.02, "all methods": {"on_each_member's_sign": {"agree": 3, "disagree": 0}, "on_each_pair's_order": {"agree": 3, "disagree": 0}}, "r²SCAN against r²SCAN+rVV10": {"on_each_member's_sign": {"agree": 3, "disagree": 0}, "on_each_pair's_order": {"agree": 3, "disagree": 0}, "mean_difference": 0.0347, "mean_absolute_difference_as_percent_of_the_mean_size": 3.5, "mean_absolute_difference_in_changes_between_members_as_percent_of_their_mean_size": 1.2}, "PBEsol against r²SCAN+rVV10": {"on_each_member's_sign": {"agree": 3, "disagree": 0}, "on_each_pair's_order": {"agree": 3, "disagree": 0}, "mean_difference": -0.0663, "mean_absolute_difference_as_percent_of_the_mean_size": 6.7, "mean_absolute_difference_in_changes_between_members_as_percent_of_their_mean_size": 9.1}, "LDA against r²SCAN+rVV10": {"on_each_member's_sign": {"agree": 3, "disagree": 0}, "on_each_pair's_order": {"agree": 3, "disagree": 0}, "mean_difference": -0.0737, "mean_absolute_difference_as_percent_of_the_mean_size": 7.4, "mean_absolute_difference_in_changes_between_members_as_percent_of_their_mean_size": 1.5}, "HSE06 against r²SCAN+rVV10": {"on_each_member's_sign": {"agree": 3, "disagree": 0}, "on_each_pair's_order": {"agree": 3, "disagree": 0}, "mean_difference": 0.0837, "mean_absolute_difference_as_percent_of_the_mean_size": 8.4, "mean_absolute_difference_in_changes_between_members_as_percent_of_their_mean_size": 8.3}}}]}